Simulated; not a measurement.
{"material": "Pnma GdScO₃(001) on R-3m Ba₃Nb₂O₈(01-12)", "family": "junctions of semiconductors and insulators", "design": {"substrate": "Ba3Nb2O8", "film": "GdScO3", "fit": 1}, "method": "One abrupt interface between two stoichiometric slabs in vacuum, at 0 K, with the film strained to the substrate. Indices are on the axes of each space group's standard setting. Each crystal was relaxed beforehand in r²SCAN+rVV10 in VASP. The learned potential PET-MAD ranked its faces and endings, and with D3 chose the arrangement, and but for magnetic metals and some other magnets set the film's thinning and inner displacements and each slab's far face, which DFT holds as they are. r²SCAN+rVV10 in our DFT code (PAW, 480 eV, dipole correction) relaxed up to 6 Å on each side of the interface, and the same atoms of each slab alone, for up to three pairs of endings. The values are those of the pair with the highest work of separation less the cost of its two cuts, which is the potential's less what the bare slabs gain in DFT. Band edges are those of the unstrained bulk crystals in HSE06, plus any spin–orbit shift from r²SCAN in VASP, lined up by the atoms' potentials in each slab's middle, and followed to the interface along any field there.", "check_against_measurements": {"summary": "The valence offsets were compared with published measurements on 103 pairs, whatever face was measured, and the conduction offsets on 40, many of them derived from measured gaps. They were 0.91 and 0.93 eV off (root mean square). Half of the valence offsets were within 0.38 eV, but 19 missed by over 1 eV, and the worst by 3.9 eV. Sorted afterwards, those with a face that is said to be made neutral by a partly filled plane, or with a warning of a field, did no better than predicting no change, and those with a gap of over 6 eV were about 1.2 eV off. The work and the dipole are unchecked. About a fifth of the library was added after this comparison: most of its magnets, ordered alloys and semimetals, every crystal of over 24 atoms, and those with Pr, Nd or a noble gas.", "properties": {"valence offset": {"bar": "missed, with a mean error in a change of 0.92 eV, against a bar of 0.35 and 1.76 for predicting no change", "least_change_taken_as_resolved": "0.95 eV"}, "conduction offset": {"bar": "missed, with a mean error in a change of 0.70 eV, against a bar of 0.35 and 1.42 for predicting no change", "least_change_taken_as_resolved": "0.95 eV"}}}, "known_limit": "Where our DFT code holds a lanthanide's 4f shell in the core, it uses pslibrary's PAW files with an added f projector. That projector was set by agreement with VASP, so a repeat in VASP isn't wholly independent. Our DFT code often warns that a k-mesh, which is shifted off Γ, lacks the crystal's symmetry. For 107 bulk crystals with that warning, the HSE06 gaps were within 0.1 eV of VASP's. Its effect on the slabs is untested.", "warnings": ["The 4f electrons of Gd are held in the core, as for a trivalent atom, by pslibrary's PAW files with an added f projector that was set by agreement with VASP.", "Nothing tests how far the two crystals would react in time, or whether this interface could be grown. Other faces, endings or oxygen contents can give very different values."], "substrate": {"formula": "Ba3Nb2O8", "space_group": "R-3m", "lattice_lengths_A": [6.006, 6.006, 21.349], "face": "(01-12)", "cells_in_the_ending": 1, "outer_planes_before_relaxing": "O, BaO at 0.4 Å, Nb at 1.3 Å, BaO₂ at 2.1 Å", "on_the_relaxed_bare_face": "each element's outermost atom lies at a depth of 0.0 Å for O, 0.6 Å for Ba and 1.4 Å for Nb", "hse06_gap_eV": 6.19, "r2scan_rvv10_gap_without_spin_orbit_coupling_eV": 5.24, "spin_orbit_coupling_included": true, "bare_ionisation_energy_eV": 6.84, "bare_electron_affinity_eV": 0.65}, "film": {"formula": "GdScO3", "space_group": "Pnma", "lattice_lengths_A": [5.74, 7.91, 5.451], "face": "(001)", "cells_in_the_ending": 1, "outer_planes_before_relaxing": "O₂, O at 0.4 Å, Gd₂Sc₂ at 1.0 Å, O at 1.7 Å", "on_the_relaxed_bare_face": "each element's outermost atom lies at a depth of 0.0 Å for O, 0.7 Å for Gd and 0.8 Å for Sc", "note": "The lattice lengths are the unstrained crystal's, and the bare levels the strained film's.", "hse06_gap_eV": 6.28, "r2scan_rvv10_gap_without_spin_orbit_coupling_eV": 5.03, "spin_orbit_coupling_included": true, "bare_ionisation_energy_eV": 6.51, "bare_electron_affinity_eV": 0.22}, "fit": "1 cell of GdScO₃(001) on 1 of Ba₃Nb₂O₈(01-12), with [100] along [2-1-10], in 47.5 Å² and 122 atoms; the film is strained by +4.6% and +0.1% in the plane and −1.6% along its normal", "values": {"valence_offset_eV": 0.82, "conduction_offset_eV": 0.91, "work_of_separation_J_per_m2": 1.48, "shortest_distance_across_A": 2.28, "interface_dipole_eV": 0.48, "alignment": "staggered (type II), with the lower conduction edge in Ba₃Nb₂O₈ and the higher valence edge in GdScO₃"}, "standard_errors": {}, "definitions": {"valence_offset_eV": "The film's valence edge less the substrate's.", "conduction_offset_eV": "The film's conduction edge less the substrate's.", "work_of_separation_J_per_m2": "The energy to part the interface into two relaxed slabs, with the film still strained.", "shortest_distance_across_A": "The shortest distance between an atom of the substrate and one of the film.", "interface_dipole_eV": "How far joining raises the film's levels against the substrate's, from where a common vacuum level puts them."}, "search": ["the learned potential PET-MAD, with D3's dispersion, relaxed 32 placings, and has a work of separation of 1.56 J/m² for this one", "Ba₃Nb₂O₈ ends, before relaxing and in one cell of its face, in O, BaO at 0.4 Å, Nb at 1.3 Å, BaO₂ at 2.1 Å", "GdScO₃ ends, before relaxing and in one cell of its face, in O₂, O at 0.4 Å, Gd₂Sc₂ at 1.0 Å, O at 1.7 Å", "the potential has no spin, and was given Y in place of Gd"], "other_endings": [], "bonding": "shortest distance across 2.28 Å (Gd–O, the film's atom first); contacts within 1.17 times their covalent radii and 0.7 Å of both atoms' shortest: Gd–O 4.2 per nm² at 2.28–2.38 Å, Sc–O 2.1 per nm² at 2.34 Å, O–Ba 4.2 per nm² at 2.60–2.63 Å", "structure": {"cell_A": [[6.006, 0.0, 0.0], [0.0, 7.916, 0.0], [0.0, 0.0, 50.4]], "symbols": "O Ba O Nb O O Ba O O Nb O Ba O O Ba O Nb O O Ba O O Nb O Ba O O Ba O Nb O O Ba O O Nb O Ba O O Ba O Nb O O Ba O O Nb O Ba O O O O Gd Sc Sc Gd O O O O O O Gd Sc Sc Gd O O O O O O Gd Sc Sc Gd O O O O O O Gd Sc Sc Gd O O O O O O Gd Sc Sc Gd O O O O O O Gd Sc Sc Gd O O O O O O Gd Sc Sc Gd O O O", "substrate_atoms": 52, "positions_from_the_learned_potential_A": [[5.46, 5.89, 6.58], [3.14, 4.95, 7.16], [5.46, 0.85, 7.55], [5.96, 7.05, 7.91], [1.66, 3.4, 8.75], [4.47, 3.59, 8.88], [3.26, 1.13, 9.02], [4.79, 6.67, 9.33], [1.79, 6.82, 8.38], [0.08, 3.26, 9.73], [5.94, 1.65, 10.63], [3.02, 5.16, 10.77], [0.24, 4.55, 11.05], [2.93, 7.82, 11.38], [6.0, 7.22, 11.74], [3.04, 2.88, 11.94], [3.0, 1.22, 12.7], [4.51, 5.68, 13.42], [1.5, 5.68, 13.42], [0.0, 3.36, 13.59], [1.5, 1.04, 13.76], [4.51, 1.04, 13.76], [3.0, 5.5, 14.47], [3.0, 3.85, 15.28], [6.01, 7.45, 15.45], [3.0, 6.83, 15.76], [0.0, 2.17, 16.09], [3.0, 1.55, 16.4], [6.01, 5.15, 16.57], [0.0, 3.49, 17.38], [1.51, 0.05, 18.09], [4.5, 0.05, 18.09], [3.0, 5.64, 18.26], [4.5, 3.31, 18.44], [1.51, 3.31, 18.44], [0.0, 7.78, 19.15], [0.03, 6.05, 19.75], [3.03, 1.75, 20.13], [6.0, 1.12, 20.54], [2.87, 4.35, 20.86], [0.09, 3.81, 20.92], [3.12, 7.27, 20.9], [3.17, 5.79, 21.98], [4.73, 2.55, 23.05], [1.92, 1.95, 22.86], [0.12, 0.02, 23.09], [1.8, 5.9, 23.22], [4.88, 5.62, 22.69], [3.29, 2.02, 24.08], [3.76, 0.33, 24.69], [0.24, 4.24, 24.44], [2.48, 3.08, 25.42], [3.39, 6.32, 43.81], [3.39, 1.97, 43.82], [1.67, 4.14, 43.42], [4.51, 0.19, 43.14], [1.52, 2.17, 43.04], [1.52, 6.12, 43.04], [3.97, 4.15, 43.15], [0.79, 0.19, 42.91], [5.45, 5.57, 42.06], [5.44, 2.72, 42.06], [2.27, 5.81, 41.24], [2.27, 2.48, 41.24], [3.89, 0.19, 41.1], [0.78, 4.14, 40.61], [4.26, 2.18, 40.42], [4.26, 6.11, 40.42], [1.69, 0.19, 40.24], [4.55, 4.15, 39.73], [0.02, 6.7, 39.37], [0.02, 1.59, 39.37], [3.05, 6.68, 38.78], [3.05, 1.61, 38.78], [1.54, 4.15, 38.44], [4.65, 0.19, 37.88], [1.22, 2.17, 37.75], [1.22, 6.12, 37.75], [3.8, 4.15, 37.62], [0.91, 0.19, 37.06], [5.41, 5.57, 36.72], [5.41, 2.72, 36.72], [2.4, 5.57, 36.1], [2.41, 2.73, 36.1], [3.91, 0.19, 35.76], [0.8, 4.15, 35.2], [4.23, 2.16, 35.07], [4.23, 6.13, 35.07], [1.65, 0.19, 34.94], [4.54, 4.15, 34.37], [0.04, 6.68, 34.04], [0.04, 1.61, 34.04], [3.05, 6.68, 33.42], [3.05, 1.61, 33.42], [1.54, 4.15, 33.08], [4.65, 0.19, 32.51], [1.22, 2.17, 32.39], [1.22, 6.12, 32.39], [3.8, 4.15, 32.26], [0.91, 0.19, 31.69], [5.41, 5.57, 31.35], [5.41, 2.72, 31.35], [2.44, 5.56, 30.76], [2.42, 2.67, 30.74], [3.9, 0.2, 30.42], [0.81, 4.12, 29.84], [4.28, 2.14, 29.7], [4.23, 6.15, 29.72], [1.7, 0.28, 29.62], [4.57, 4.16, 29.09], [0.14, 6.65, 28.91], [0.22, 1.83, 28.85], [3.02, 6.67, 28.0], [3.08, 1.66, 28.01], [1.51, 4.22, 27.66], [4.45, 0.16, 26.82], [1.07, 2.16, 27.05], [0.99, 6.22, 27.23], [3.82, 4.11, 27.07], [0.72, 0.21, 26.48], [5.19, 5.75, 26.29], [5.21, 2.55, 26.17]], "relaxed_positions_A": [[5.46, 5.89, 6.58], [3.14, 4.95, 7.16], [5.46, 0.85, 7.55], [5.96, 7.05, 7.91], [1.66, 3.4, 8.75], [4.47, 3.59, 8.88], [3.26, 1.13, 9.02], [4.79, 6.67, 9.33], [1.79, 6.82, 8.38], [0.08, 3.26, 9.73], [5.94, 1.65, 10.63], [3.02, 5.16, 10.77], [0.24, 4.55, 11.05], [2.93, 7.82, 11.38], [6.0, 7.22, 11.74], [3.04, 2.88, 11.94], [3.0, 1.22, 12.7], [4.51, 5.68, 13.42], [1.5, 5.68, 13.42], [0.0, 3.36, 13.59], [1.5, 1.04, 13.76], [4.51, 1.04, 13.76], [3.0, 5.5, 14.47], [3.0, 3.85, 15.28], [6.01, 7.45, 15.45], [3.0, 6.83, 15.76], [0.0, 2.17, 16.09], [3.0, 1.55, 16.4], [6.01, 5.15, 16.57], [0.0, 3.49, 17.38], [1.51, 0.05, 18.09], [4.5, 0.05, 18.09], [3.0, 5.64, 18.26], [4.5, 3.31, 18.44], [1.51, 3.31, 18.44], [0.0, 7.78, 19.15], [0.02, 6.04, 19.72], [3.03, 1.76, 20.15], [6.0, 1.12, 20.54], [2.89, 4.34, 20.88], [0.11, 3.81, 20.92], [3.09, 7.25, 20.87], [3.19, 5.8, 21.98], [4.75, 2.58, 23.02], [1.96, 1.95, 22.82], [0.17, 0.04, 23.12], [1.84, 5.89, 23.24], [4.91, 5.65, 22.66], [3.33, 2.03, 24.06], [3.76, 0.32, 24.63], [0.26, 4.25, 24.43], [2.46, 3.07, 25.38], [3.37, 6.33, 43.82], [3.36, 1.98, 43.83], [1.65, 4.16, 43.43], [4.49, 0.2, 43.15], [1.5, 2.18, 43.05], [1.5, 6.13, 43.05], [3.95, 4.16, 43.16], [0.77, 0.2, 42.92], [5.43, 5.58, 42.07], [5.42, 2.73, 42.07], [2.25, 5.82, 41.25], [2.25, 2.49, 41.25], [3.87, 0.2, 41.11], [0.76, 4.15, 40.62], [4.24, 2.19, 40.43], [4.24, 6.12, 40.43], [1.67, 0.2, 40.25], [4.53, 4.16, 39.73], [-0.0, 6.71, 39.38], [-0.0, 1.6, 39.38], [3.02, 6.69, 38.79], [3.02, 1.62, 38.79], [1.52, 4.16, 38.45], [4.63, 0.2, 37.89], [1.2, 2.18, 37.76], [1.2, 6.14, 37.76], [3.78, 4.16, 37.63], [0.89, 0.2, 37.07], [5.39, 5.58, 36.73], [5.39, 2.74, 36.73], [2.38, 5.58, 36.11], [2.39, 2.74, 36.11], [3.89, 0.2, 35.77], [0.78, 4.16, 35.21], [4.21, 2.18, 35.08], [4.21, 6.14, 35.08], [1.63, 0.2, 34.95], [4.52, 4.16, 34.38], [0.02, 6.7, 34.04], [0.02, 1.62, 34.05], [3.02, 6.69, 33.43], [3.02, 1.62, 33.43], [1.52, 4.16, 33.09], [4.63, 0.2, 32.52], [1.2, 2.18, 32.4], [1.2, 6.14, 32.4], [3.78, 4.16, 32.27], [0.89, 0.2, 31.7], [5.39, 5.58, 31.36], [5.39, 2.74, 31.36], [2.41, 5.61, 30.76], [2.39, 2.66, 30.73], [3.9, 0.21, 30.38], [0.78, 4.15, 29.84], [4.25, 2.15, 29.7], [4.2, 6.16, 29.72], [1.67, 0.29, 29.61], [4.51, 4.16, 29.11], [0.11, 6.63, 28.88], [0.16, 1.84, 28.81], [3.0, 6.63, 27.98], [3.04, 1.7, 28.0], [1.46, 4.23, 27.6], [4.45, 0.18, 26.8], [1.06, 2.17, 27.03], [0.99, 6.23, 27.2], [3.79, 4.14, 27.05], [0.75, 0.22, 26.47], [5.2, 5.78, 26.24], [5.18, 2.53, 26.11]], "largest_force_eV_per_A": 0.031}, "notes_on_the_results": {"warnings": ["In the slab of GdScO₃, the elements' potentials have shifted from the bulk's by amounts that differ by 0.33 eV, and their mean places its edges."]}, "run_times": ["structure search with the learned potential PET-MAD and D3 (122 atoms): 331 s on 16 vCPUs (AMD EPYC).", "r²SCAN+rVV10 potentials and edges of a bulk crystal in our DFT code (13 atoms): 6 s on 16 vCPUs (AMD EPYC).", "HSE06 band edges of a bulk crystal in our DFT code (13 atoms): 11 s on 16 vCPUs (AMD EPYC).", "r²SCAN+rVV10 potentials and edges of a bulk crystal in our DFT code (20 atoms): 10 s on 16 vCPUs (AMD EPYC).", "HSE06 band edges of a bulk crystal in our DFT code (20 atoms): 62 s on 60 vCPUs (AMD EPYC).", "r²SCAN+rVV10 relaxation of a slab in our DFT code, 2 runs (70 to 122 atoms): 246 to 1,172 s each on 16 vCPUs (Intel Xeon).", "r²SCAN+rVV10 single point of a slab in our DFT code, 2 runs (70 to 122 atoms): 129 to 564 s each on 16 vCPUs (Intel Xeon).", "r²SCAN+rVV10 relaxation of a slab in our DFT code (52 atoms): 39 s on 16 vCPUs (AMD EPYC).", "r²SCAN+rVV10 single point of a slab in our DFT code (52 atoms): 36 s on 16 vCPUs (AMD EPYC)."]}